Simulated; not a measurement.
{"material": "Fm-3m Pt(100) on P-1 Nb₂Se₉(001)", "family": "metals on semiconductors and insulators", "design": {"substrate": "Nb2Se9", "film": "Pt", "fit": 1}, "method": "One abrupt interface between two stoichiometric slabs in vacuum, at 0 K, with the film strained to the substrate. Indices are on the axes of each space group's standard setting. Each crystal was relaxed beforehand in r²SCAN+rVV10 in VASP. The learned potential PET-MAD ranked its faces and endings, and with D3 chose the arrangement, and but for magnetic metals and some other magnets set the film's thinning and inner displacements and each slab's far face, which DFT holds as they are. r²SCAN+rVV10 in our DFT code (PAW, 480 eV, dipole correction) relaxed up to 6 Å on each side of the interface, and the same atoms of each slab alone, for up to three pairs of endings. The values are those of the pair with the highest work of separation less the cost of its two cuts, which is the potential's less what the bare slabs gain in DFT. Band edges are those of the unstrained bulk crystals in HSE06, plus any spin–orbit shift from r²SCAN in VASP, lined up by the atoms' potentials in each slab's middle, and followed to the interface along any field there.", "check_against_measurements": {"summary": "The barriers were compared with published measurements on 249 pairs, whatever face was measured and with a pair's two barriers related by its measured gap, and were 0.45 eV off for electrons and 0.53 for holes (root mean square), with the largest misses on wide gaps. Their differences between two substrates under one metal beat predicting none, though for electrons only narrowly without the gaps of over 5 eV, but those between two metals on one substrate didn't: they were 0.44 eV off against 0.38, though 70% of those measured at 0.2 eV or more had the right sign. The works were compared with those of 62 pairs, mostly from liquid drops on ceramics or glass and then raised by 28% (the median by which the solid metals' calculated surface energies exceed their liquids' measured surface tensions), and were 0.76 J/m² too high on average, most of all on nitrides, SiC and diamond, and their differences were worse than predicting none (1.04 against 0.54 J/m²). The dipole is unchecked. Where two metals' barriers were calculated to differ by 0.65 eV or more, the measured difference was typically a third of that, so a ranking of metals is the calculation's, and may not hold in real contacts. The 25 electron barriers that were calculated at 0.6 eV or less, with 1.5 eV or more for holes, were 0.5 eV too low on average. About a fifth of the library was added after this comparison: most of its magnets, ordered alloys and semimetals, every crystal of over 24 atoms, and those with Pr, Nd or a noble gas. Eleven electron barriers with those metals, seven of them Cr's, were then 0.77 eV off, or 0.43 without Cr on BN, which was 2.2 eV too low. Three more were stopped unfinished.", "properties": {"electron barrier": {"bar": "missed, with an error in a change of substrate of 0.63 eV, against a bar of 0.40 and 1.31 for predicting no change", "least_change_taken_as_resolved": "0.65 eV"}, "hole barrier": {"bar": "missed, with an error in a change of substrate of 0.80 eV, against a bar of 0.40 and 1.71 for predicting no change", "least_change_taken_as_resolved": "0.8 eV"}}, "failed": {"a barrier's change between two metals on one substrate": "an error of 0.44 eV, against a bar of 0.40 and 0.38 for predicting no change", "work of separation": "an error in a change of 1.04 J/m², against a bar of 0.45 and 0.54 for predicting no change"}}, "known_limit": "Against measurements of liquid metals on crystals with a gap, this method's works of separation did worse than predicting no change. They are those of ideal, clean faces, and can be many times the measured ones, above all on diamond, SiC and nitrides.", "warnings": ["Nothing tests how far the two crystals would react in time, or whether this interface could be grown. Other faces, endings or oxygen contents can give very different values."], "caution": "Some of these results are doubtful; see the notes after them.", "substrate": {"formula": "Nb2Se9", "space_group": "P-1", "lattice_lengths_A": [8.204, 8.385, 8.469], "face": "(001)", "cells_in_the_ending": 1, "outer_planes_before_relaxing": "Se₂, NbSe₂ at 2.3 Å (the cut goes through a plane of Se₄, and leaves it partly filled, with Se₂)", "on_the_relaxed_bare_face": "each element's outermost atom lies at a depth of 0.0 Å for Se and 2.0 Å for Nb", "hse06_gap_eV": 1.49, "r2scan_rvv10_gap_without_spin_orbit_coupling_eV": 0.92, "spin_orbit_coupling_included": true, "bare_ionisation_energy_eV": 6.03, "bare_electron_affinity_eV": 4.54}, "film": {"formula": "Pt", "space_group": "Fm-3m", "lattice_lengths_A": [3.935, 3.935, 3.935], "face": "(100)", "cells_in_the_ending": 1, "outer_planes_before_relaxing": "Pt, Pt at 2.0 Å", "note": "The lattice lengths are the unstrained crystal's, and the bare levels the strained film's.", "bare_work_function_eV": 5.84}, "fit": "9 cells of Pt(100) on 1 of Nb₂Se₉(001), with [01-1] along [100], in 68.7 Å² and 120 atoms; the film is strained by +1.6% and −2.9% in the plane and +1.3% along its normal", "values": {"electron_barrier_eV": 0.36, "hole_barrier_eV": 1.13, "work_of_separation_J_per_m2": 2.6, "shortest_distance_across_A": 2.37, "interface_dipole_eV": 0.94}, "standard_errors": {"electron_barrier_eV": 0.08, "hole_barrier_eV": 0.08, "interface_dipole_eV": 0.08}, "definitions": {"electron_barrier_eV": "The substrate's conduction edge less the Fermi level.", "hole_barrier_eV": "The Fermi level less the substrate's valence edge.", "work_of_separation_J_per_m2": "The energy to part the interface into two relaxed slabs, with the film still strained.", "shortest_distance_across_A": "The shortest distance between an atom of the substrate and one of the film.", "interface_dipole_eV": "How far joining raises the film's levels against the substrate's, from where a common vacuum level puts them.", "standard_errors": "Rough allowances for tied endings, a field in a slab, charge in r²SCAN's bands or a semimetal's gap on the k-mesh. They aren't statistical, and leave out the method's own error."}, "search": ["the learned potential PET-MAD, with D3's dispersion, relaxed 32 placings, and has a work of separation of 2.48 J/m² for this one", "Nb₂Se₉ ends, before relaxing and in one cell of its face, in Se₂, NbSe₂ at 2.3 Å (the cut goes through a plane of Se₄, and leaves it partly filled, with Se₂)"], "other_endings": [], "bonding": "shortest distance across 2.37 Å (Pt–Se, the film's atom first); contacts within 1.17 times their covalent radii and 0.7 Å of both atoms' shortest: Pt–Se 16.0 per nm² at 2.37–2.55 Å, Pt–Nb 5.8 per nm² at 2.66–2.90 Å", "structure": {"cell_A": [[8.204, 0.0, 0.0], [-0.328, 8.379, 0.0], [0.0, 0.0, 50.4]], "symbols": "Se Se Se Se Nb Se Se Se Nb Se Se Se Se Nb Se Se Se Se Se Nb Se Se Se Se Nb Se Se Se Se Se Nb Se Se Se Se Nb Se Se Se Se Se Nb Se Se Se Se Nb Se Se Se Se Se Nb Se Se Se Se Nb Se Se Se Nb Se Se Se Se Pt Pt Pt Pt Pt Pt Pt Pt Pt Pt Pt Pt Pt Pt Pt Pt Pt Pt Pt Pt Pt Pt Pt Pt Pt Pt Pt Pt Pt Pt Pt Pt Pt Pt Pt Pt Pt Pt Pt Pt Pt Pt Pt Pt Pt Pt Pt Pt Pt Pt Pt Pt Pt Pt", "substrate_atoms": 66, "positions_from_the_learned_potential_A": [[4.67, 4.09, 6.5], [6.63, 2.85, 6.55], [1.27, 1.84, 8.58], [4.17, 0.46, 8.43], [5.07, 2.66, 8.55], [2.61, 3.65, 9.26], [7.26, 2.11, 9.82], [1.62, 7.34, 10.75], [2.87, 1.46, 10.74], [5.16, 2.91, 11.1], [0.77, 2.37, 12.03], [3.61, 7.69, 11.89], [7.1, 7.56, 12.67], [1.73, 0.14, 13.09], [2.81, 2.48, 13.21], [6.26, 0.4, 14.32], [1.56, 6.19, 14.51], [5.1, 5.22, 14.54], [7.13, 4.11, 14.63], [7.18, 6.67, 15.27], [0.46, 0.72, 15.4], [2.6, 8.11, 15.41], [2.4, 3.19, 16.81], [4.87, 2.21, 16.83], [6.03, 4.63, 16.96], [6.08, 7.2, 17.6], [-0.09, 6.08, 17.69], [3.45, 5.12, 17.72], [7.28, 2.52, 17.91], [2.61, 0.33, 19.08], [3.59, 2.77, 19.13], [6.09, 3.76, 19.55], [1.4, 3.68, 20.27], [4.57, 0.6, 20.29], [8.08, 0.53, 21.01], [2.38, 1.51, 21.43], [3.36, 3.96, 21.49], [6.89, 1.77, 22.65], [2.19, 7.55, 22.84], [5.73, 6.58, 22.87], [7.77, 5.47, 22.96], [7.82, 8.04, 23.61], [1.1, 2.08, 23.73], [3.57, 1.1, 23.75], [3.04, 4.55, 25.15], [5.51, 3.57, 25.17], [6.66, 5.99, 25.29], [7.04, 0.18, 25.93], [0.54, 7.45, 26.02], [4.09, 6.48, 26.05], [7.92, 3.88, 26.24], [3.14, 1.79, 27.37], [4.22, 4.16, 27.47], [6.73, 5.07, 27.91], [2.04, 5.15, 28.53], [5.01, 1.93, 28.73], [0.3, 2.05, 29.3], [2.8, 2.97, 29.76], [4.01, 5.39, 29.77], [6.6, 3.68, 31.58], [1.75, 0.48, 30.34], [0.44, 2.12, 31.94], [1.42, 4.4, 31.66], [4.43, 2.54, 31.97], [6.25, 7.37, 32.26], [2.77, 7.67, 32.54], [5.76, 4.98, 43.9], [4.34, 6.37, 41.96], [5.76, 4.97, 39.98], [4.34, 6.39, 38.03], [5.72, 4.99, 36.01], [4.46, 6.45, 33.83], [0.29, 4.98, 43.9], [7.07, 6.37, 41.96], [0.29, 4.97, 39.98], [7.07, 6.37, 38.0], [0.28, 4.96, 36.03], [7.2, 6.24, 34.11], [3.03, 4.98, 43.9], [1.6, 6.37, 41.96], [3.02, 4.97, 39.98], [1.61, 6.38, 38.0], [3.05, 5.02, 36.02], [1.62, 6.31, 34.13], [5.87, 2.18, 43.9], [4.45, 3.58, 41.96], [5.87, 2.18, 39.98], [4.43, 3.59, 37.98], [5.81, 2.16, 35.95], [4.37, 3.78, 34.02], [0.4, 2.18, 43.9], [7.18, 3.58, 41.96], [0.4, 2.18, 39.98], [7.16, 3.56, 37.99], [0.31, 2.18, 35.91], [7.12, 3.57, 33.93], [3.14, 2.18, 43.9], [1.71, 3.58, 41.96], [3.13, 2.18, 39.98], [1.68, 3.58, 37.99], [3.05, 2.23, 35.99], [1.69, 3.57, 33.93], [5.65, 7.77, 43.9], [4.56, 0.78, 41.96], [5.65, 7.76, 39.98], [4.53, 0.81, 37.98], [5.63, 7.81, 36.01], [4.45, 0.9, 33.9], [0.18, 7.77, 43.9], [7.29, 0.78, 41.96], [0.18, 7.76, 39.98], [7.27, 0.8, 37.98], [0.16, 7.8, 36.04], [7.19, 0.81, 33.78], [2.92, 7.77, 43.9], [1.82, 0.78, 41.96], [2.92, 7.76, 39.98], [1.79, 0.81, 37.99], [2.94, 7.83, 36.02], [1.68, 0.81, 33.94]], "relaxed_positions_A": [[4.67, 4.09, 6.5], [6.63, 2.85, 6.55], [1.27, 1.84, 8.58], [4.17, 0.46, 8.43], [5.07, 2.66, 8.55], [2.61, 3.65, 9.26], [7.26, 2.11, 9.82], [1.62, 7.34, 10.75], [2.87, 1.46, 10.74], [5.16, 2.91, 11.1], [0.77, 2.37, 12.03], [3.61, 7.69, 11.89], [7.1, 7.56, 12.67], [1.73, 0.14, 13.09], [2.81, 2.48, 13.21], [6.26, 0.4, 14.32], [1.56, 6.19, 14.51], [5.1, 5.22, 14.54], [7.13, 4.11, 14.63], [7.18, 6.67, 15.27], [0.46, 0.72, 15.4], [2.6, 8.11, 15.41], [2.4, 3.19, 16.81], [4.87, 2.21, 16.83], [6.03, 4.63, 16.96], [6.08, 7.2, 17.6], [-0.09, 6.08, 17.69], [3.45, 5.12, 17.72], [7.28, 2.52, 17.91], [2.61, 0.33, 19.08], [3.59, 2.77, 19.13], [6.09, 3.76, 19.55], [1.4, 3.68, 20.27], [4.57, 0.6, 20.29], [8.08, 0.53, 21.01], [2.38, 1.51, 21.43], [3.36, 3.96, 21.49], [6.89, 1.77, 22.65], [2.19, 7.55, 22.84], [5.73, 6.58, 22.87], [7.77, 5.47, 22.96], [7.82, 8.04, 23.61], [1.1, 2.08, 23.73], [3.57, 1.1, 23.75], [3.04, 4.55, 25.15], [5.51, 3.57, 25.17], [6.66, 5.99, 25.29], [7.04, 0.18, 25.93], [0.54, 7.45, 26.02], [4.09, 6.48, 26.05], [7.92, 3.88, 26.24], [3.16, 1.79, 27.38], [4.22, 4.16, 27.46], [6.74, 5.1, 27.91], [2.05, 5.16, 28.53], [5.04, 1.94, 28.74], [0.31, 2.09, 29.27], [2.79, 2.97, 29.75], [4.01, 5.36, 29.79], [6.57, 3.67, 31.55], [1.71, 0.49, 30.32], [0.42, 2.14, 31.92], [1.39, 4.42, 31.61], [4.42, 2.51, 31.97], [6.21, 7.34, 32.3], [2.72, 7.67, 32.58], [5.73, 4.97, 43.9], [4.31, 6.36, 41.96], [5.73, 4.96, 39.98], [4.33, 6.39, 38.03], [5.73, 4.97, 36.03], [4.47, 6.45, 33.82], [0.26, 4.97, 43.9], [7.05, 6.36, 41.96], [0.26, 4.96, 39.98], [7.05, 6.35, 38.01], [0.27, 4.91, 36.05], [7.24, 6.21, 34.11], [3.0, 4.97, 43.9], [1.58, 6.36, 41.96], [3.0, 4.96, 39.98], [1.59, 6.37, 38.0], [3.05, 4.99, 36.06], [1.63, 6.28, 34.19], [5.84, 2.18, 43.9], [4.42, 3.57, 41.96], [5.84, 2.17, 39.98], [4.41, 3.57, 37.99], [5.77, 2.15, 35.94], [4.34, 3.8, 34.0], [0.37, 2.18, 43.9], [7.15, 3.57, 41.96], [0.37, 2.17, 39.98], [7.14, 3.54, 37.99], [0.27, 2.15, 35.9], [7.09, 3.58, 33.91], [3.11, 2.18, 43.9], [1.69, 3.57, 41.96], [3.11, 2.17, 39.98], [1.66, 3.56, 38.0], [3.02, 2.24, 35.99], [1.68, 3.54, 33.87], [5.62, 7.76, 43.9], [4.53, 0.78, 41.96], [5.62, 7.76, 39.98], [4.51, 0.81, 38.0], [5.63, 7.81, 36.0], [4.42, 0.87, 33.93], [0.15, 7.76, 43.9], [7.26, 0.78, 41.96], [0.15, 7.76, 39.98], [7.25, 0.79, 38.0], [0.13, 7.79, 36.05], [7.18, 0.8, 33.71], [2.89, 7.76, 43.9], [1.79, 0.78, 41.96], [2.89, 7.76, 39.98], [1.77, 0.8, 38.0], [2.92, 7.83, 36.05], [1.64, 0.81, 33.96]], "largest_force_eV_per_A": 0.038}, "notes_on_the_results": {"warnings": ["The slab of Nb₂Se₉ carries a field, by which its levels are put 0.53 eV lower at the interface than in its middle. The values are less sure for that.", "Alone, the slab of Nb₂Se₉ has states deep in its gap, as a face that isn't fully reconstructed does. Its bare levels, the dipole and the work may therefore be far from a real surface's, and so may the line-up where the crystals hardly bond.", "The joined cell has rearranged, moving an atom of Se in Nb₂Se₉ by 3.4 Å, and another search could end elsewhere.", "The crystals have begun to react or mix, and the values include that. These atoms have lost at least half of their shortest bonds to their own crystal, and are bonded to the other: 1 Se of Nb₂Se₉ (from Se to Pt) and 1 Se of Nb₂Se₉ (from Nb to Pt)."]}, "run_times": ["structure search with the learned potential PET-MAD and D3 (120 atoms): 233 s on 16 vCPUs (Intel Xeon).", "r²SCAN+rVV10 potentials and edges of a bulk crystal in our DFT code (22 atoms): 24 s on 16 vCPUs (AMD EPYC).", "HSE06 band edges of a bulk crystal in our DFT code (22 atoms): 25 s on 60 vCPUs (AMD EPYC).", "r²SCAN+rVV10 relaxation of a slab in our DFT code, 3 runs (54 to 120 atoms): 65 to 424 s each on 16 vCPUs (Intel Xeon).", "r²SCAN+rVV10 single point of a slab in our DFT code, 3 runs (54 to 120 atoms): 108 to 742 s each on 16 vCPUs (Intel Xeon)."]}